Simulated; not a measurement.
{"material": "P6₃/mmc Ti₂AlN(0001) on R-3c CaCO₃(0001)", "family": "metals on semiconductors and insulators", "design": {"substrate": "CaCO3", "film": "Ti2AlN", "fit": 1}, "method": "One abrupt interface between two stoichiometric slabs in vacuum, at 0 K, with the film strained to the substrate. Indices are on the axes of each space group's standard setting. Each crystal was relaxed beforehand in r²SCAN+rVV10 in VASP. The learned potential PET-MAD ranked its faces and endings, and with D3 chose the arrangement, and but for magnetic metals and some other magnets set the film's thinning and inner displacements and each slab's far face, which DFT holds as they are. r²SCAN+rVV10 in our DFT code (PAW, 480 eV, dipole correction) relaxed up to 6 Å on each side of the interface, and the same atoms of each slab alone, for up to three pairs of endings. The values are those of the pair with the highest work of separation less the cost of its two cuts, which is the potential's less what the bare slabs gain in DFT. Band edges are those of the unstrained bulk crystals in HSE06, plus any spin–orbit shift from r²SCAN in VASP, lined up by the atoms' potentials in each slab's middle, and followed to the interface along any field there.", "check_against_measurements": {"summary": "The barriers were compared with published measurements on 249 pairs, whatever face was measured and with a pair's two barriers related by its measured gap, and were 0.45 eV off for electrons and 0.53 for holes (root mean square), with the largest misses on wide gaps. Their differences between two substrates under one metal beat predicting none, though for electrons only narrowly without the gaps of over 5 eV, but those between two metals on one substrate didn't: they were 0.44 eV off against 0.38, though 70% of those measured at 0.2 eV or more had the right sign. The works were compared with those of 62 pairs, mostly from liquid drops on ceramics or glass and then raised by 28% (the median by which the solid metals' calculated surface energies exceed their liquids' measured surface tensions), and were 0.76 J/m² too high on average, most of all on nitrides, SiC and diamond, and their differences were worse than predicting none (1.04 against 0.54 J/m²). The dipole is unchecked. Where two metals' barriers were calculated to differ by 0.65 eV or more, the measured difference was typically a third of that, so a ranking of metals is the calculation's, and may not hold in real contacts. The 25 electron barriers that were calculated at 0.6 eV or less, with 1.5 eV or more for holes, were 0.5 eV too low on average. About a fifth of the library was added after this comparison: most of its magnets, ordered alloys and semimetals, every crystal of over 24 atoms, and those with Pr, Nd or a noble gas. Eleven electron barriers with those metals, seven of them Cr's, were then 0.77 eV off, or 0.43 without Cr on BN, which was 2.2 eV too low. Three more were stopped unfinished.", "properties": {"electron barrier": {"bar": "missed, with an error in a change of substrate of 0.63 eV, against a bar of 0.40 and 1.31 for predicting no change", "least_change_taken_as_resolved": "0.65 eV"}, "hole barrier": {"bar": "missed, with an error in a change of substrate of 0.80 eV, against a bar of 0.40 and 1.71 for predicting no change", "least_change_taken_as_resolved": "0.8 eV"}}, "failed": {"a barrier's change between two metals on one substrate": "an error of 0.44 eV, against a bar of 0.40 and 0.38 for predicting no change", "work of separation": "an error in a change of 1.04 J/m², against a bar of 0.45 and 0.54 for predicting no change"}}, "known_limit": "Against measurements of liquid metals on crystals with a gap, this method's works of separation did worse than predicting no change. They are those of ideal, clean faces, and can be many times the measured ones, above all on diamond, SiC and nitrides. Our DFT code often warns that a k-mesh, which is shifted off Γ, lacks the crystal's symmetry. For 107 bulk crystals with that warning, the HSE06 gaps were within 0.1 eV of VASP's. Its effect on the slabs is untested.", "warnings": ["Nothing tests how far the two crystals would react in time, or whether this interface could be grown. Other faces, endings or oxygen contents can give very different values."], "caution": "Some of these results are doubtful; see the notes after them.", "substrate": {"formula": "CaCO3", "space_group": "R-3c", "lattice_lengths_A": [5.006, 5.006, 16.782], "face": "(0001)", "cells_in_the_ending": 2, "outer_planes_before_relaxing": "Ca, C₂O₆ at 1.4 Å, Ca₂ at 2.8 Å", "on_the_relaxed_bare_face": "each element's outermost atom lies at a depth of 0.0 Å for O, 0.5 Å for Ca and 1.0 Å for C", "hse06_gap_eV": 7.13, "r2scan_rvv10_gap_without_spin_orbit_coupling_eV": 5.76, "spin_orbit_coupling_included": false, "bare_ionisation_energy_eV": 6.79, "bare_electron_affinity_eV": -0.34}, "film": {"formula": "Ti2AlN", "space_group": "P6_3/mmc", "lattice_lengths_A": [2.975, 2.975, 13.605], "face": "(0001)", "cells_in_the_ending": 1, "outer_planes_before_relaxing": "Ti, N at 1.2 Å, Ti at 2.3 Å", "on_the_relaxed_bare_face": "each element's outermost atom lies at a depth of 0.0 Å for Ti, 1.2 Å for N and 4.6 Å for Al", "note": "The lattice lengths are the unstrained crystal's, and the bare levels the strained film's.", "bare_work_function_eV": 4.93}, "fit": "6 cells of Ti₂AlN(0001) on 2 of CaCO₃(0001), with [1-100] along [11-20], in 43.4 Å² and 118 atoms; the film is strained by −2.9% and −2.9% in the plane and +1.7% along its normal", "values": {"electron_barrier_eV": 2.03, "hole_barrier_eV": 5.11, "work_of_separation_J_per_m2": 2.15, "shortest_distance_across_A": 2.01, "interface_dipole_eV": 3.25}, "standard_errors": {}, "definitions": {"electron_barrier_eV": "The substrate's conduction edge less the Fermi level.", "hole_barrier_eV": "The Fermi level less the substrate's valence edge.", "work_of_separation_J_per_m2": "The energy to part the interface into two relaxed slabs, with the film still strained.", "shortest_distance_across_A": "The shortest distance between an atom of the substrate and one of the film.", "interface_dipole_eV": "How far joining raises the film's levels against the substrate's, from where a common vacuum level puts them."}, "search": ["the learned potential PET-MAD, with D3's dispersion, relaxed 64 placings of 4 pairs of endings, and has a work of separation of 2.68 J/m² for this one", "CaCO₃(0001) is made neutral by a partly filled outer plane, and ends, before relaxing and in 2 cells of its face, in Ca, C₂O₆ at 1.4 Å, Ca₂ at 2.8 Å", "Ti₂AlN ends, before relaxing and in one cell of its face, in Ti, N at 1.2 Å, Ti at 2.3 Å"], "other_endings": ["in the same DFT with CaCO₃ ending in CO₃, Ca₂ at 1.4 Å, C₂O₆ at 2.8 Å, which ranks 0.22 J/m² behind: electron barrier 2.87 eV, hole barrier 4.26 eV, dipole +1.72 eV and work of separation 1.83 J/m², with a bare ionisation energy of 7.47 eV for CaCO₃ and Ti–O nearest across (its joined cell's furthest atom, of O, moved 0.50 Å)"], "bonding": "shortest distance across 2.01 Å (Ti–O, the film's atom first); contacts within 1.17 times their covalent radii and 0.7 Å of both atoms' shortest: Ti–O 13.8 per nm² at 2.01–2.21 Å, Ti–C 13.8 per nm² at 2.30–2.36 Å", "structure": {"cell_A": [[-2.503, 4.336, 0.0], [-7.51, -4.336, 0.0], [0.0, 0.0, 44.8]], "symbols": "Ca C O O O C O O O Ca Ca C O O O C O O O Ca Ca C O O O C O O O Ca Ca C O O O C O O O Ca Ca C O O O C O O O Ca Ca C O O O C O O O Ca Ca C O O O C O O O Ca Al Ti N Ti Al Ti N Ti Al Ti N Ti Al Ti N Ti Al Ti N Ti Al Ti N Ti Al Ti N Ti Al Ti N Ti Al Ti N Ti Al Ti N Ti Al Ti N Ti Al Ti N Ti", "substrate_atoms": 70, "positions_from_the_learned_potential_A": [[-2.51, -1.34, 6.85], [-7.14, 1.37, 7.34], [-3.46, 0.59, 7.48], [-5.98, 0.97, 6.89], [-2.8, 2.7, 7.43], [-2.48, 1.45, 7.44], [-7.89, 0.55, 7.95], [-1.29, 1.03, 7.37], [-4.88, -1.71, 7.21], [-5.26, -0.14, 8.81], [-9.86, 0.07, 8.88], [-7.52, -1.47, 10.4], [-1.87, -0.38, 10.22], [-8.8, -1.45, 10.32], [-4.36, 1.72, 10.16], [-5.0, 2.84, 10.16], [-6.85, -0.39, 10.49], [-3.79, -1.52, 10.09], [-6.9, -2.6, 10.39], [-2.5, 1.45, 11.67], [-7.51, 1.45, 11.67], [-5.01, -0.0, 13.07], [-3.15, 3.22, 13.07], [-3.72, -0.0, 13.07], [-8.16, -3.22, 13.07], [-10.01, -0.0, 13.07], [-5.65, -1.12, 13.07], [-8.72, -0.0, 13.07], [-5.65, 1.12, 13.07], [-5.01, 2.89, 14.47], [-7.51, -1.45, 14.47], [-7.51, 1.45, 15.87], [-1.86, 2.56, 15.87], [-6.3, -2.89, 15.87], [-1.86, 0.33, 15.87], [-2.5, 1.45, 15.87], [-4.36, -1.77, 15.87], [-3.79, 1.45, 15.87], [-6.86, 0.33, 15.87], [-10.01, -0.0, 17.27], [-5.01, -0.0, 17.27], [-5.01, 2.89, 18.67], [-8.16, -2.56, 18.67], [-3.72, 2.89, 18.67], [-8.16, -0.33, 18.67], [-7.51, -1.45, 18.67], [-5.65, 1.77, 18.67], [-6.22, -1.45, 18.67], [-3.15, -0.33, 18.67], [-2.54, 1.45, 19.94], [-7.46, 1.43, 20.05], [-4.98, -0.08, 21.39], [-6.64, -3.37, 21.56], [-6.26, -0.22, 21.48], [-2.3, 3.16, 21.59], [-7.56, -4.25, 21.57], [-4.46, 1.09, 21.36], [-1.29, 0.46, 21.63], [-4.21, -1.12, 21.52], [-7.98, -1.86, 22.91], [-4.6, 2.94, 22.79], [-2.53, 1.06, 24.84], [-8.06, -0.15, 24.41], [-1.19, 1.04, 24.49], [-6.08, -2.25, 24.46], [-7.66, 1.11, 24.81], [-3.14, -0.13, 24.42], [-6.36, 1.45, 24.38], [-3.2, 2.19, 24.4], [-5.22, -0.37, 23.8], [-5.1, -0.36, 37.95], [-5.93, -1.8, 35.7], [-4.27, -1.8, 34.51], [-5.1, -0.36, 33.32], [-5.94, -1.8, 31.08], [-5.11, -0.35, 28.86], [-4.28, -1.8, 27.69], [-5.93, -1.81, 26.49], [-7.6, -1.81, 37.95], [-0.93, 1.09, 35.7], [-6.77, -3.25, 34.51], [-7.61, -1.8, 33.32], [-0.93, 1.09, 31.08], [-7.61, -1.81, 28.85], [-6.76, -3.26, 27.66], [-0.93, 1.07, 26.47], [-7.6, 1.08, 37.95], [-8.44, -0.36, 35.7], [-6.77, -0.36, 34.51], [-7.61, 1.09, 33.32], [-8.44, -0.35, 31.08], [-7.61, 1.09, 28.86], [-6.77, -0.34, 27.68], [-8.4, -0.36, 26.43], [-2.59, 1.08, 37.95], [-3.43, -0.36, 35.7], [-1.76, -0.36, 34.51], [-2.6, 1.09, 33.32], [-3.43, -0.35, 31.08], [-2.59, 1.09, 28.85], [-1.76, -0.36, 27.65], [-3.46, -0.33, 26.46], [-2.59, 3.97, 37.95], [-3.43, 2.53, 35.7], [-1.76, 2.53, 34.51], [-2.6, 3.98, 33.32], [-3.43, 2.54, 31.08], [-2.59, 3.97, 28.84], [-1.77, 2.52, 27.64], [-3.42, 2.5, 26.42], [-5.1, 2.53, 37.95], [-5.93, 1.09, 35.7], [-4.27, 1.09, 34.51], [-5.1, 2.53, 33.32], [-5.94, 1.09, 31.08], [-5.1, 2.54, 28.85], [-4.26, 1.09, 27.68], [-5.97, 1.11, 26.46]], "relaxed_positions_A": [[-2.51, -1.34, 6.85], [-7.14, 1.37, 7.34], [-3.46, 0.59, 7.48], [-5.98, 0.97, 6.89], [-2.8, 2.7, 7.43], [-2.48, 1.45, 7.44], [-7.89, 0.55, 7.95], [-1.29, 1.03, 7.37], [-4.88, -1.71, 7.21], [-5.26, -0.14, 8.81], [-9.86, 0.07, 8.88], [-7.52, -1.47, 10.4], [-1.87, -0.38, 10.22], [-8.8, -1.45, 10.32], [-4.36, 1.72, 10.16], [-5.0, 2.84, 10.16], [-6.85, -0.39, 10.49], [-3.79, -1.52, 10.09], [-6.9, -2.6, 10.39], [-2.5, 1.45, 11.67], [-7.51, 1.45, 11.67], [-5.01, 0.0, 13.07], [-3.15, 3.22, 13.07], [-3.72, 0.0, 13.07], [-8.16, -3.22, 13.07], [-10.01, 0.0, 13.07], [-5.65, -1.12, 13.07], [-8.72, 0.0, 13.07], [-5.65, 1.12, 13.07], [-5.01, 2.89, 14.47], [-7.51, -1.45, 14.47], [-7.51, 1.45, 15.87], [-1.86, 2.56, 15.87], [-6.3, -2.89, 15.87], [-1.86, 0.33, 15.87], [-2.5, 1.45, 15.87], [-4.36, -1.77, 15.87], [-3.79, 1.45, 15.87], [-6.86, 0.33, 15.87], [-10.01, 0.0, 17.27], [-5.01, 0.0, 17.27], [-5.01, 2.89, 18.67], [-8.16, -2.56, 18.67], [-3.72, 2.89, 18.67], [-8.16, -0.33, 18.67], [-7.51, -1.45, 18.67], [-5.65, 1.77, 18.67], [-6.22, -1.45, 18.67], [-3.15, -0.33, 18.67], [-2.52, 1.45, 20.02], [-7.48, 1.46, 20.13], [-4.95, 0.01, 21.36], [-6.79, -3.22, 21.5], [-6.23, -0.11, 21.37], [-2.08, 3.23, 21.45], [-7.55, -4.25, 21.51], [-4.41, 1.19, 21.38], [-1.32, 0.27, 21.62], [-4.2, -1.04, 21.49], [-8.18, -2.0, 23.11], [-4.68, 2.91, 23.06], [-2.54, 1.02, 24.81], [-7.91, -0.19, 24.37], [-1.22, 0.69, 24.49], [-6.14, -2.36, 24.44], [-7.62, 1.1, 24.77], [-3.37, 0.01, 24.35], [-6.36, 1.52, 24.3], [-2.91, 2.27, 24.34], [-5.42, -0.44, 23.74], [-5.08, -0.37, 37.94], [-5.92, -1.82, 35.69], [-4.25, -1.81, 34.5], [-5.09, -0.37, 33.31], [-5.92, -1.81, 31.08], [-5.09, -0.35, 28.81], [-4.27, -1.8, 27.64], [-5.94, -1.84, 26.47], [-7.58, -1.82, 37.94], [-0.91, 1.07, 35.69], [-6.75, -3.26, 34.5], [-7.59, -1.81, 33.31], [-0.91, 1.08, 31.08], [-7.59, -1.82, 28.82], [-6.74, -3.29, 27.62], [-0.9, 1.03, 26.45], [-7.58, 1.07, 37.94], [-8.42, -0.37, 35.69], [-6.75, -0.37, 34.5], [-7.59, 1.08, 33.31], [-8.42, -0.37, 31.08], [-7.6, 1.08, 28.81], [-6.75, -0.35, 27.64], [-8.35, -0.39, 26.4], [-2.58, 1.07, 37.94], [-3.41, -0.37, 35.69], [-1.75, -0.37, 34.5], [-2.58, 1.08, 33.31], [-3.42, -0.37, 31.08], [-2.58, 1.07, 28.79], [-1.75, -0.38, 27.6], [-3.46, -0.34, 26.43], [-2.58, 3.96, 37.94], [-3.41, 2.52, 35.69], [-1.75, 2.52, 34.5], [-2.58, 3.97, 33.31], [-3.42, 2.52, 31.08], [-2.58, 3.95, 28.8], [-1.74, 2.5, 27.61], [-3.38, 2.5, 26.4], [-5.08, 2.52, 37.94], [-5.92, 1.07, 35.69], [-4.25, 1.08, 34.5], [-5.09, 2.52, 33.31], [-5.92, 1.08, 31.08], [-5.09, 2.53, 28.81], [-4.25, 1.1, 27.62], [-5.94, 1.15, 26.43]], "largest_force_eV_per_A": 0.048}, "notes_on_the_results": {"warnings": ["CaCO₃'s bare levels, and so the dipole, are those of its partly filled plane, and may be far from a real surface's. So may the line-up, where the crystals hardly bond.", "The joined cell has rearranged, moving an atom of Ca in CaCO₃ by 2.0 Å, and another search could end elsewhere.", "Alone, the slab of CaCO₃ has rearranged, moving an atom of O by 1.9 Å. Its bare levels are that slab's, and the work is measured against it."]}, "run_times": ["structure search with the learned potential PET-MAD and D3 (118 atoms): 451 s on 16 vCPUs (AMD EPYC).", "r²SCAN+rVV10 potentials and edges of a bulk crystal in our DFT code (10 atoms): 12 s on 16 vCPUs (Intel Xeon).", "HSE06 band edges of a bulk crystal in our DFT code (10 atoms): 6 s on 16 vCPUs (AMD EPYC).", "r²SCAN+rVV10 relaxation of a slab in our DFT code, 5 runs (48 to 118 atoms): 46 to 417 s each on 16 vCPUs (AMD EPYC, Intel Xeon).", "r²SCAN+rVV10 single point of a slab in our DFT code, 5 runs (48 to 118 atoms): 40 to 142 s each on 16 vCPUs (AMD EPYC)."]}